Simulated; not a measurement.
{"series": "Single impacts of Ar at 50 eV on amorphous SiO₂ with 1.4 free OH per nm², at 30° from the normal", "what_changes": "the aim, and with it the azimuth", "about": "These values are gathered from the members' own records, and the series may have further members that aren't given here. A pair of members is compared in the methods that have both. The methods disagree on it if two put it in opposite orders, each by more than any stated margin, and it's otherwise too close to tell if one is within that margin. Signs are counted likewise. A percentage is null where the mean size is within the margin. Agreement between methods doesn't show that they're right.", "quantities": [{"quantity": "the greatest kinetic energy of any of the slab's atoms, in eV", "methods_and_checks": ["Each value is from one trajectory of a neutral atom into a slab at rest, by Born–Oppenheimer dynamics in VASP in the functional that is named. It hasn't been checked against measurements."], "members": [{"member": "point 1 of an evenly scattered sequence", "note": "Its own record lists a doubt.", "r²SCAN": 7.12}, {"member": "point 2 of an evenly scattered sequence", "note": "Its own record lists a doubt.", "r²SCAN": 8.62}]}, {"quantity": "the potential energy at the step with the greatest force on the projectile, in eV", "methods_and_checks": ["Single points in VASP on structures from one r²SCAN trajectory for each member, counted from the slab at rest and the projectile far away. All the methods share those structures, and what an impact leaves is partly chance, so their agreement doesn't make a jump between members a trend. No such energy has been checked against a measurement."], "members": [{"member": "point 1 of an evenly scattered sequence", "note": "Its own record lists a doubt.", "r²SCAN": 22.39, "r²SCAN+rVV10": 22.18, "PBEsol": 21.58, "RPBE": 23.48}, {"member": "point 2 of an evenly scattered sequence", "note": "Its own record lists a doubt.", "r²SCAN": 19.56, "r²SCAN+rVV10": 19.37, "PBEsol": 18.14, "RPBE": 19.3}], "agreement": {"margin": 0.2, "all methods": {"on_each_member's_sign": {"agree": 2, "disagree": 0}, "on_each_pair's_order": {"agree": 1, "disagree": 0}}, "r²SCAN+rVV10 against r²SCAN": {"on_each_member's_sign": {"agree": 2, "disagree": 0}, "on_each_pair's_order": {"agree": 1, "disagree": 0}, "mean_difference": -0.2, "mean_absolute_difference_as_percent_of_the_mean_size": 1.0, "mean_absolute_difference_in_changes_between_members_as_percent_of_their_mean_size": 0.7}, "PBEsol against r²SCAN": {"on_each_member's_sign": {"agree": 2, "disagree": 0}, "on_each_pair's_order": {"agree": 1, "disagree": 0}, "mean_difference": -1.12, "mean_absolute_difference_as_percent_of_the_mean_size": 5.3, "mean_absolute_difference_in_changes_between_members_as_percent_of_their_mean_size": 21.6}, "RPBE against r²SCAN": {"on_each_member's_sign": {"agree": 2, "disagree": 0}, "on_each_pair's_order": {"agree": 1, "disagree": 0}, "mean_difference": 0.415, "mean_absolute_difference_as_percent_of_the_mean_size": 3.2, "mean_absolute_difference_in_changes_between_members_as_percent_of_their_mean_size": 47.7}}}]}